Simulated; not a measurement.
{"series": "Adsorption of the hydrides of group 15 on fluorinated α-Al₂O₃(0001), with 15.3 bridging F per nm², beyond DFT", "what_changes": "the element", "about": "These values are gathered from the members' own records, and the series may have further members that aren't given here. A pair of members is compared in the methods that have both. The methods disagree on it if two put it in opposite orders, each by more than any stated margin, and it's otherwise too close to tell if one is within that margin. Signs are counted likewise. A percentage is null where the mean size is within the margin. Agreement between methods doesn't show that they're right.", "quantities": [{"quantity": "adsorption energy, in eV", "methods_and_checks": ["Plane-wave PAW DFT, with one adsorbate in a periodic slab's cell. A learned potential proposed the poses, r²SCAN+rVV10 relaxed the best, and the other functionals took its lowest structure, which they relaxed again on metals and left as it was elsewhere, so another form may be lower in them. Each value is for the lowest structure found in which the adsorbate stays whole, counted from the clean slab and the free adsorbate, and is negative for binding. A member that reacted in every start, or in effect in its lowest structure, is missing. Reactions weren't searched for and no barrier was calculated, so a member with no remark on a lower product may be only metastable too. Members can also differ in their cell, as each one's coverage shows, and unlike surfaces in their slab's thickness and in how fully they're ended. The methods beyond DFT are single points on r²SCAN+rVV10's structures. The RPA takes the whole slab and PBEsol's orbitals, and rSE adds renormalised single excitations. A CCSD(T)-corrected value is RPA+rSE's on the slab, or failing that r²SCAN+rVV10's, plus CCSD(T)'s difference from it on a capped cluster."], "members": [{"member": "NH3", "note": "0.7 per nm²; no bond to the surface; in r²SCAN+rVV10 its class is unchecked against measurements; in RPA+rSE its class is unchecked against measurements", "RPA+rSE": -0.17, "RPA": -0.11, "r²SCAN+rVV10": -0.19, "rev-vdW-DF2": -0.15, "RPBE-D3": -0.13, "HSE06-D3": -0.18, "ωB97M-V": -0.2}, {"member": "PH3", "note": "0.7 per nm²; no bond to the surface; in r²SCAN+rVV10 its class is unchecked against measurements; in RPA+rSE its class is unchecked against measurements", "RPA+rSE": -0.13, "RPA": -0.09, "r²SCAN+rVV10": -0.15, "rev-vdW-DF2": -0.14, "RPBE-D3": -0.16, "HSE06-D3": -0.21, "ωB97M-V": -0.16}], "agreement": {"margin": 0.05, "all methods": {"on_each_member's_sign": {"agree": 2, "disagree": 0}, "on_each_pair's_order": {"agree": 0, "disagree": 0, "too_close_to_tell": 1}}, "RPA against RPA+rSE": {"on_each_member's_sign": {"agree": 2, "disagree": 0}, "on_each_pair's_order": {"agree": 0, "disagree": 0, "too_close_to_tell": 1}, "mean_difference": 0.05, "mean_absolute_difference_as_percent_of_the_mean_size": 33.3, "mean_absolute_difference_in_changes_between_members_as_percent_of_their_mean_size": null}, "r²SCAN+rVV10 against RPA+rSE": {"on_each_member's_sign": {"agree": 2, "disagree": 0}, "on_each_pair's_order": {"agree": 0, "disagree": 0, "too_close_to_tell": 1}, "mean_difference": -0.02, "mean_absolute_difference_as_percent_of_the_mean_size": 13.3, "mean_absolute_difference_in_changes_between_members_as_percent_of_their_mean_size": null}, "rev-vdW-DF2 against RPA+rSE": {"on_each_member's_sign": {"agree": 2, "disagree": 0}, "on_each_pair's_order": {"agree": 0, "disagree": 0, "too_close_to_tell": 1}, "mean_difference": 0.005, "mean_absolute_difference_as_percent_of_the_mean_size": 10.0, "mean_absolute_difference_in_changes_between_members_as_percent_of_their_mean_size": null}, "RPBE-D3 against RPA+rSE": {"on_each_member's_sign": {"agree": 2, "disagree": 0}, "on_each_pair's_order": {"agree": 0, "disagree": 0, "too_close_to_tell": 1}, "mean_difference": 0.005, "mean_absolute_difference_as_percent_of_the_mean_size": 23.3, "mean_absolute_difference_in_changes_between_members_as_percent_of_their_mean_size": null}, "HSE06-D3 against RPA+rSE": {"on_each_member's_sign": {"agree": 2, "disagree": 0}, "on_each_pair's_order": {"agree": 0, "disagree": 0, "too_close_to_tell": 1}, "mean_difference": -0.045, "mean_absolute_difference_as_percent_of_the_mean_size": 30.0, "mean_absolute_difference_in_changes_between_members_as_percent_of_their_mean_size": null}, "ωB97M-V against RPA+rSE": {"on_each_member's_sign": {"agree": 2, "disagree": 0}, "on_each_pair's_order": {"agree": 0, "disagree": 0, "too_close_to_tell": 1}, "mean_difference": -0.03, "mean_absolute_difference_as_percent_of_the_mean_size": 20.0, "mean_absolute_difference_in_changes_between_members_as_percent_of_their_mean_size": null}}}]}